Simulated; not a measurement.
{"material": "Im-3m Mo(100) on Pmc2₁ AlInN₂(010) [wurtzite (10-10)]", "family": "metals on semiconductors and insulators", "design": {"substrate": "AlInN2", "film": "Mo", "fit": 1}, "method": "One abrupt interface between two stoichiometric slabs in vacuum, at 0 K, with the film strained to the substrate. Indices are on the axes of each space group's standard setting. Each crystal was relaxed beforehand in r²SCAN+rVV10 in VASP. The learned potential PET-MAD ranked its faces and endings, and with D3 chose the arrangement, and but for magnetic metals and some other magnets set the film's thinning and inner displacements and each slab's far face, which DFT holds as they are. r²SCAN+rVV10 in our DFT code (PAW, 480 eV, dipole correction) relaxed up to 6 Å on each side of the interface, and the same atoms of each slab alone, for up to three pairs of endings. The values are those of the pair with the highest work of separation less the cost of its two cuts, which is the potential's less what the bare slabs gain in DFT. Band edges are those of the unstrained bulk crystals in HSE06, plus any spin–orbit shift from r²SCAN in VASP, lined up by the atoms' potentials in each slab's middle, and followed to the interface along any field there.", "check_against_measurements": {"summary": "The barriers were compared with published measurements on 249 pairs, whatever face was measured and with a pair's two barriers related by its measured gap, and were 0.45 eV off for electrons and 0.53 for holes (root mean square), with the largest misses on wide gaps. Their differences between two substrates under one metal beat predicting none, though for electrons only narrowly without the gaps of over 5 eV, but those between two metals on one substrate didn't: they were 0.44 eV off against 0.38, though 70% of those measured at 0.2 eV or more had the right sign. The works were compared with those of 62 pairs, mostly from liquid drops on ceramics or glass and then raised by 28% (the median by which the solid metals' calculated surface energies exceed their liquids' measured surface tensions), and were 0.76 J/m² too high on average, most of all on nitrides, SiC and diamond, and their differences were worse than predicting none (1.04 against 0.54 J/m²). The dipole is unchecked. Where two metals' barriers were calculated to differ by 0.65 eV or more, the measured difference was typically a third of that, so a ranking of metals is the calculation's, and may not hold in real contacts. The 25 electron barriers that were calculated at 0.6 eV or less, with 1.5 eV or more for holes, were 0.5 eV too low on average. About a fifth of the library was added after this comparison: most of its magnets, ordered alloys and semimetals, every crystal of over 24 atoms, and those with Pr, Nd or a noble gas. Eleven electron barriers with those metals, seven of them Cr's, were then 0.77 eV off, or 0.43 without Cr on BN, which was 2.2 eV too low. Three more were stopped unfinished.", "properties": {"electron barrier": {"bar": "missed, with an error in a change of substrate of 0.63 eV, against a bar of 0.40 and 1.31 for predicting no change", "least_change_taken_as_resolved": "0.65 eV"}, "hole barrier": {"bar": "missed, with an error in a change of substrate of 0.80 eV, against a bar of 0.40 and 1.71 for predicting no change", "least_change_taken_as_resolved": "0.8 eV"}}, "failed": {"a barrier's change between two metals on one substrate": "an error of 0.44 eV, against a bar of 0.40 and 0.38 for predicting no change", "work of separation": "an error in a change of 1.04 J/m², against a bar of 0.45 and 0.54 for predicting no change"}}, "known_limit": "Against measurements of liquid metals on crystals with a gap, this method's works of separation did worse than predicting no change. They are those of ideal, clean faces, and can be many times the measured ones, above all on diamond, SiC and nitrides.", "warnings": ["Under this face, AlInN₂'s ordered cell has planes with unlike shares of In and Al, where a random alloy's are alike. So its bare levels and the values belong to this ordering and ending, and needn't be the alloy's.", "AlInN₂ is a small ordered cell, which stands for a crystal whose mixed atoms are usually disordered. Its gap and band edges may differ from a random one's by a few tenths of an eV.", "Nothing tests how far the two crystals would react in time, or whether this interface could be grown. Other faces, endings or oxygen contents can give very different values."], "substrate": {"formula": "AlInN2", "space_group": "Pmc2_1", "lattice_lengths_A": [3.288, 5.762, 5.368], "face": "(010)", "cells_in_the_ending": 1, "outer_planes_before_relaxing": "InN, AlN at 1.0 Å, AlN at 2.7 Å", "on_the_relaxed_bare_face": "each element's outermost atom lies at a depth of 0.0 Å for N, 0.1 Å for In and 0.8 Å for Al", "hse06_gap_eV": 2.51, "r2scan_rvv10_gap_without_spin_orbit_coupling_eV": 1.75, "spin_orbit_coupling_included": true, "bare_ionisation_energy_eV": 6.04, "bare_electron_affinity_eV": 3.53}, "film": {"formula": "Mo", "space_group": "Im-3m", "lattice_lengths_A": [3.149, 3.149, 3.149], "face": "(100)", "cells_in_the_ending": 1, "outer_planes_before_relaxing": "Mo, Mo at 1.6 Å", "note": "The lattice lengths are the unstrained crystal's, and the bare levels the strained film's.", "bare_work_function_eV": 3.93}, "fit": "5 cells of Mo(100) on 3 of AlInN₂(010), with [001] along [100], in 53.0 Å² and 136 atoms; the film is strained by +4.4% and +2.3% in the plane and −2.0% along its normal", "values": {"electron_barrier_eV": 0.63, "hole_barrier_eV": 1.89, "work_of_separation_J_per_m2": 3.15, "shortest_distance_across_A": 2.03, "interface_dipole_eV": -0.23}, "standard_errors": {}, "definitions": {"electron_barrier_eV": "The substrate's conduction edge less the Fermi level.", "hole_barrier_eV": "The Fermi level less the substrate's valence edge.", "work_of_separation_J_per_m2": "The energy to part the interface into two relaxed slabs, with the film still strained.", "shortest_distance_across_A": "The shortest distance between an atom of the substrate and one of the film.", "interface_dipole_eV": "How far joining raises the film's levels against the substrate's, from where a common vacuum level puts them."}, "search": ["the learned potential PET-MAD, with D3's dispersion, relaxed 32 placings, and has a work of separation of 3.11 J/m² for this one", "AlInN₂ ends, before relaxing and in one cell of its face, in InN, AlN at 1.0 Å, AlN at 2.7 Å", "AlInN₂'s indices are on its ordered cell's axes, and its (010) is the (10-10) face of its parent wurtzite"], "other_endings": [], "bonding": "shortest distance across 2.03 Å (Mo–N, the film's atom first); contacts within 1.17 times their covalent radii and 0.7 Å of both atoms' shortest: Mo–N 7.6 per nm² at 2.03–2.27 Å, Mo–In 5.7 per nm² at 2.62–2.71 Å", "structure": {"cell_A": [[3.288, 0.0, 0.0], [0.0, 16.105, 0.0], [0.0, 0.0, 48.0]], "symbols": "In N Al N N Al N In In N Al N N Al N In In N Al N N Al N In In N Al N N Al N In In N Al N N Al N In In N Al N N Al N In In N Al N N Al N In In N Al N N Al N In In N Al N N Al N In In N Al N N Al N In In N Al N N Al N In In N Al N N Al N In Mo Mo Mo Mo Mo Mo Mo Mo Mo Mo Mo Mo Mo Mo Mo Mo Mo Mo Mo Mo Mo Mo Mo Mo Mo Mo Mo Mo Mo Mo Mo Mo Mo Mo Mo Mo Mo Mo Mo Mo", "substrate_atoms": 96, "positions_from_the_learned_potential_A": [[3.29, 5.17, 7.44], [3.29, 3.13, 7.28], [1.64, 2.66, 8.06], [1.64, 0.78, 8.3], [1.64, 3.48, 9.83], [1.64, 5.35, 10.04], [3.29, 0.51, 10.86], [3.29, 2.69, 10.92], [0.0, 5.36, 12.95], [0.0, 3.18, 13.03], [1.64, 2.67, 13.89], [1.64, 0.8, 14.05], [1.64, 3.48, 15.59], [1.64, 5.36, 15.74], [0.0, 0.5, 16.61], [0.0, 2.68, 16.69], [0.0, 5.36, 18.71], [0.0, 3.18, 18.79], [1.64, 2.67, 19.66], [1.64, 0.8, 19.81], [1.64, 3.48, 21.35], [1.64, 5.36, 21.5], [0.0, 0.5, 22.37], [0.0, 2.68, 22.45], [0.03, 5.33, 24.43], [0.03, 3.15, 24.54], [1.68, 2.65, 25.41], [1.56, 0.79, 25.68], [1.83, 3.56, 27.01], [1.72, 5.42, 27.15], [2.96, 0.36, 28.5], [0.27, 3.2, 28.34], [3.29, 10.54, 7.44], [3.29, 8.5, 7.28], [1.64, 8.03, 8.06], [1.64, 6.15, 8.3], [1.64, 8.84, 9.83], [1.64, 10.71, 10.04], [3.29, 5.88, 10.86], [3.29, 8.06, 10.92], [0.0, 10.73, 12.95], [0.0, 8.55, 13.03], [1.64, 8.04, 13.89], [1.64, 6.16, 14.05], [1.64, 8.85, 15.59], [1.64, 10.73, 15.74], [0.0, 5.87, 16.61], [0.0, 8.05, 16.69], [0.0, 10.73, 18.71], [0.0, 8.55, 18.79], [1.64, 8.04, 19.66], [1.64, 6.16, 19.81], [1.64, 8.85, 21.35], [1.64, 10.73, 21.5], [0.0, 5.87, 22.37], [0.0, 8.05, 22.45], [3.28, 10.75, 24.45], [0.05, 8.58, 24.53], [1.69, 8.06, 25.35], [1.67, 6.19, 25.49], [1.76, 8.85, 27.06], [1.62, 10.71, 27.25], [0.06, 5.78, 28.14], [0.18, 8.12, 28.26], [3.29, 15.91, 7.44], [3.29, 13.87, 7.28], [1.64, 13.4, 8.06], [1.64, 11.52, 8.3], [1.64, 14.21, 9.83], [1.64, 16.08, 10.04], [3.29, 11.25, 10.86], [3.29, 13.43, 10.92], [0.0, 16.1, 12.95], [0.0, 13.92, 13.03], [1.64, 13.41, 13.89], [1.64, 11.53, 14.05], [1.64, 14.22, 15.59], [1.64, 16.09, 15.74], [0.0, 11.24, 16.61], [0.0, 13.42, 16.69], [0.0, 16.1, 18.71], [0.0, 13.92, 18.79], [1.64, 13.41, 19.66], [1.64, 11.53, 19.81], [1.64, 14.22, 21.35], [1.64, 16.09, 21.5], [0.0, 11.24, 22.37], [0.0, 13.42, 22.45], [3.22, 0.01, 24.5], [3.28, 13.93, 24.55], [1.64, 13.42, 25.39], [1.63, 11.54, 25.58], [1.67, 14.25, 27.07], [1.44, 0.01, 27.4], [3.24, 11.23, 28.2], [0.11, 13.48, 28.22], [0.67, 0.42, 40.72], [2.31, 2.02, 39.45], [0.66, 0.41, 37.82], [2.3, 2.02, 36.33], [0.67, 0.41, 34.78], [2.33, 2.05, 33.23], [0.7, 0.39, 31.78], [2.43, 1.62, 30.2], [0.67, 13.3, 40.72], [2.31, 14.91, 39.45], [0.66, 13.3, 37.82], [2.3, 14.9, 36.33], [0.67, 13.3, 34.72], [2.34, 14.87, 33.26], [0.65, 13.29, 31.51], [2.44, 15.08, 30.25], [0.67, 10.08, 40.72], [2.31, 11.69, 39.45], [0.66, 10.08, 37.82], [2.3, 11.68, 36.33], [0.66, 10.09, 34.78], [2.31, 11.72, 33.24], [0.63, 10.15, 31.75], [2.58, 11.49, 30.1], [0.67, 6.86, 40.72], [2.31, 8.46, 39.45], [0.66, 6.85, 37.82], [2.3, 8.46, 36.33], [0.66, 6.82, 34.77], [2.31, 8.46, 33.37], [0.64, 6.8, 31.72], [2.22, 8.5, 30.61], [0.67, 3.64, 40.72], [2.31, 5.24, 39.45], [0.66, 3.63, 37.82], [2.3, 5.24, 36.33], [0.67, 3.63, 34.7], [2.31, 5.19, 33.21], [0.64, 3.64, 31.45], [2.63, 5.48, 30.07]], "relaxed_positions_A": [[3.29, 5.17, 7.44], [3.29, 3.13, 7.28], [1.64, 2.66, 8.06], [1.64, 0.78, 8.3], [1.64, 3.48, 9.83], [1.64, 5.35, 10.04], [3.29, 0.51, 10.86], [3.29, 2.69, 10.92], [0.0, 5.36, 12.95], [0.0, 3.18, 13.03], [1.64, 2.67, 13.89], [1.64, 0.8, 14.05], [1.64, 3.48, 15.59], [1.64, 5.36, 15.74], [0.0, 0.5, 16.61], [0.0, 2.68, 16.69], [0.0, 5.36, 18.71], [0.0, 3.18, 18.79], [1.64, 2.67, 19.66], [1.64, 0.8, 19.81], [1.64, 3.48, 21.35], [1.64, 5.36, 21.5], [0.0, 0.5, 22.37], [0.0, 2.68, 22.45], [0.02, 5.35, 24.47], [0.01, 3.16, 24.52], [1.65, 2.67, 25.38], [1.6, 0.81, 25.73], [1.71, 3.62, 26.94], [1.66, 5.45, 27.22], [3.13, 0.26, 28.56], [0.11, 3.11, 28.17], [3.29, 10.54, 7.44], [3.29, 8.5, 7.28], [1.64, 8.03, 8.06], [1.64, 6.15, 8.3], [1.64, 8.84, 9.83], [1.64, 10.71, 10.04], [3.29, 5.88, 10.86], [3.29, 8.06, 10.92], [0.0, 10.73, 12.95], [0.0, 8.55, 13.03], [1.64, 8.04, 13.89], [1.64, 6.16, 14.05], [1.64, 8.85, 15.59], [1.64, 10.73, 15.74], [0.0, 5.87, 16.61], [0.0, 8.05, 16.69], [0.0, 10.73, 18.71], [0.0, 8.55, 18.79], [1.64, 8.04, 19.66], [1.64, 6.16, 19.81], [1.64, 8.85, 21.35], [1.64, 10.73, 21.5], [0.0, 5.87, 22.37], [0.0, 8.05, 22.45], [3.3, 10.75, 24.48], [0.07, 8.59, 24.53], [1.72, 8.08, 25.39], [1.67, 6.22, 25.54], [1.83, 8.86, 27.08], [1.68, 10.71, 27.3], [0.01, 5.77, 28.22], [0.26, 8.14, 28.31], [3.29, 15.91, 7.44], [3.29, 13.87, 7.28], [1.64, 13.4, 8.06], [1.64, 11.52, 8.3], [1.64, 14.21, 9.83], [1.64, 16.08, 10.04], [3.29, 11.25, 10.86], [3.29, 13.43, 10.92], [0.0, 16.1, 12.95], [0.0, 13.92, 13.03], [1.64, 13.41, 13.89], [1.64, 11.53, 14.05], [1.64, 14.22, 15.59], [1.64, 16.09, 15.74], [0.0, 11.24, 16.61], [0.0, 13.42, 16.69], [0.0, 16.1, 18.71], [0.0, 13.92, 18.79], [1.64, 13.41, 19.66], [1.64, 11.53, 19.81], [1.64, 14.22, 21.35], [1.64, 16.09, 21.5], [0.0, 11.24, 22.37], [0.0, 13.42, 22.45], [3.25, 0.02, 24.55], [3.27, 13.93, 24.52], [1.63, 13.42, 25.36], [1.65, 11.55, 25.6], [1.62, 14.27, 27.0], [1.53, -0.01, 27.48], [3.31, 11.23, 28.22], [0.01, 13.49, 28.1], [1.09, 0.35, 40.76], [2.73, 1.95, 39.49], [1.08, 0.34, 37.86], [2.72, 1.95, 36.37], [1.09, 0.35, 34.82], [2.75, 1.97, 33.31], [1.14, 0.34, 31.81], [2.88, 1.65, 30.29], [1.09, 13.23, 40.76], [2.73, 14.83, 39.49], [1.08, 13.22, 37.86], [2.72, 14.83, 36.37], [1.08, 13.24, 34.79], [2.75, 14.84, 33.33], [1.11, 13.29, 31.62], [2.86, 14.97, 30.33], [1.09, 10.01, 40.76], [2.73, 11.61, 39.49], [1.08, 10.0, 37.86], [2.72, 11.61, 36.37], [1.07, 10.03, 34.83], [2.69, 11.69, 33.31], [1.02, 10.22, 31.79], [2.94, 11.65, 30.17], [1.09, 6.79, 40.76], [2.73, 8.39, 39.49], [1.08, 6.78, 37.86], [2.72, 8.39, 36.37], [1.07, 6.75, 34.82], [2.7, 8.39, 33.35], [1.03, 6.59, 31.78], [2.57, 8.43, 30.8], [1.09, 3.57, 40.76], [2.73, 5.17, 39.49], [1.08, 3.56, 37.86], [2.72, 5.17, 36.37], [1.08, 3.55, 34.78], [2.69, 5.1, 33.29], [1.1, 3.52, 31.59], [2.93, 5.21, 30.18]], "largest_force_eV_per_A": 0.061}, "run_times": ["structure search with the learned potential PET-MAD and D3 (136 atoms): 278 s on 16 vCPUs (AMD EPYC).", "r²SCAN+rVV10 potentials and edges of a bulk crystal in our DFT code (8 atoms): 5 s on 16 vCPUs (AMD EPYC).", "HSE06 band edges of a bulk crystal in our DFT code (8 atoms): 9 s on 16 vCPUs (AMD EPYC).", "r²SCAN+rVV10 relaxation of a slab in our DFT code, 3 runs (40 to 136 atoms): 47 to 1,773 s each on 16 vCPUs (AMD EPYC, Intel Xeon).", "r²SCAN+rVV10 single point of a slab in our DFT code, 3 runs (40 to 136 atoms): 22 to 332 s each on 16 vCPUs (AMD EPYC, Intel Xeon)."]}